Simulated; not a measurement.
{"property": "segregation of a dopant, solute or vacancy to a planar fault", "host": "CdS", "host_structure": "wurtzite", "fault": "I2 stacking fault on (0 0 0 1)", "guest": "Se on a site of S, neutral", "series": ["Guests on sites of S at the I2 stacking fault on (0 0 0 1) in wurtzite CdS"], "definition": "A segregation energy is that of the cell with the guest at a site, less that with it at the reference, 13.1 Å from the fault's middle. A negative one means that the fault binds the guest. The record is for this charge alone, which needn't be the stable one.", "method": "r²SCAN, with plane waves and PAW, in a fixed periodic cell of 192 sites, in which the faults lie 27 Å apart and the guest 14.4 Å from its images. The learned potential PET-MAD, which knows no charge, relaxed 20 starts, with the guest or its neighbours pushed off each site. r²SCAN relaxed every atom, from each ideal site, shaken and without symmetry. The plane waves faded out smoothly about a cutoff of 450 eV, with Gaussian smearing of 0.01 eV, and energies are taken to zero width. The k-mesh was 2×2×1, shifted off Γ. The DFT code's search for lower electronic states ran on each final structure, and included magnetic ones. HSE06 and PBEsol repeated the main sites as single points on r²SCAN's structures, at 300 and 300 eV. The structures were scaled by 0.991 for PBEsol, which brings the pure host to that functional's own volume. There is no spin–orbit coupling, and no vibration or temperature. Neighbours are listed out to 3.10 Å, or to 1.22 times the nearest one's distance if that is more.", "known_errors": "No segregation energy has been checked against a measurement. Wider or longer cells moved ten guests' energies by 0.003 eV (3%) on average, and at most by 0.019. A search with about three times the starts, and harder shakes, changed one of 32 cases drawn at random by over 0.01 eV: an interstitial H, by 0.08. None of those guests had a lone pair.", "segregation_energy_on_the_site_nearest_the_fault's_middle_eV": {"r2SCAN": -0.009, "HSE06": -0.01, "PBEsol": -0.008}, "agreement": "Every method is within 0.01 of zero.", "sites": [{"height_ang": -0.42, "segregation_energy_eV": {"r2SCAN": -0.009, "HSE06": -0.01, "PBEsol": -0.008}, "r2SCAN": {"without_the_guest": {"stacking": "cubic", "neighbours_ang": "3 Cd at 2.545, 1 Cd at 2.550", "bader_charge_e": -0.94}, "neighbours_ang": "3 Cd at 2.634, 1 Cd at 2.641", "move_off_the_site_ang": 0.0, "bader_charge_e": -0.83, "gap_on_a_mesh_that_misses_the_band_edges_eV": 2.18}}, {"height_ang": 2.97, "segregation_energy_eV": {"r2SCAN": -0.007, "HSE06": -0.007, "PBEsol": -0.006}, "r2SCAN": {"without_the_guest": {"stacking": "cubic", "neighbours_ang": "4 Cd at 2.547", "bader_charge_e": -0.94}, "neighbours_ang": "3 Cd at 2.635, 1 Cd at 2.640", "move_off_the_site_ang": 0.01, "bader_charge_e": -0.83, "gap_on_a_mesh_that_misses_the_band_edges_eV": 2.19}}, {"height_ang": -3.8, "segregation_energy_eV": {"r2SCAN": -0.003}, "r2SCAN": {"without_the_guest": {"stacking": "hexagonal", "neighbours_ang": "3 Cd at 2.544, 1 Cd at 2.549", "bader_charge_e": -0.94}, "neighbours_ang": "3 Cd at 2.633, 1 Cd at 2.641", "move_off_the_site_ang": 0.0, "bader_charge_e": -0.83, "gap_on_a_mesh_that_misses_the_band_edges_eV": 2.17}}, {"height_ang": -10.57, "segregation_energy_eV": {"r2SCAN": 0.0}, "r2SCAN": {"without_the_guest": {"stacking": "hexagonal", "neighbours_ang": "4 Cd at 2.546", "bader_charge_e": -0.95}, "neighbours_ang": "3 Cd at 2.633, 1 Cd at 2.640", "move_off_the_site_ang": 0.01, "bader_charge_e": -0.84, "gap_on_a_mesh_that_misses_the_band_edges_eV": 2.17}}, {"height_ang": 13.12, "role": "the reference", "stands_at_eV": 0.0, "r2SCAN": {"without_the_guest": {"stacking": "hexagonal", "neighbours_ang": "4 Cd at 2.546", "bader_charge_e": -0.95}, "neighbours_ang": "3 Cd at 2.633, 1 Cd at 2.640", "move_off_the_site_ang": 0.0, "bader_charge_e": -0.84, "gap_on_a_mesh_that_misses_the_band_edges_eV": 2.18}}], "change_in_the_fault's_energy_for_each_percent_of_those_sites_mJ_per_m2": {"about": "It's an estimate for dilute guests spread at random, with no segregation. One part sums the energies on the 3 atomic planes of S nearest the fault, and is uncertain by about 0.2, from the reference alone. The other is from the fault's own stress, as each per cent changes the lattice by +0.042%, taken as alike along all axes.", "r2SCAN": -0.1, "its_parts": {"from_the_sites": -0.2, "from_the_lattice": 0.1}}, "relaxation_volume_at_the_reference_from_the_cell's_pressure_r2SCAN_ang3": 6.4, "clean_fault_r2SCAN": {"energy_mJ_per_m2": 12.5, "expansion_along_the_normal_ang": 0.011, "volume_for_each_site_ang3": 25.41}, "perfect_crystal_r2SCAN": {"space_group": "P6_3mc (186)", "unstrained_cell_to_which_the_indices_refer": {"a_ang": 4.164, "b_ang": 4.164, "c_ang": 6.765, "alpha": 90.0, "beta": 90.0, "gamma": 120.0}, "bulk_modulus_at_fixed_shape_and_sites_GPa": 60, "unstrained_gap_eV": 1.64}, "structures_r2SCAN": {"about": "The atoms are those nearest the guest, in Å from it, with z along the fault's normal.", "cell_ang": [[12.492, -7.212, 0.0], [0.0, 14.424, 0.0], [-2.082, -1.202, 27.071]], "at_a_height_of_-0.42_ang": ["Se 0.000 0.000 0.000", "Cd 2.153 1.243 0.871", "Cd 0.000 -2.486 0.870", "Cd -2.153 1.243 0.870", "Cd 0.000 0.000 -2.641", "S 2.098 -1.211 -3.404", "S -2.098 -1.211 -3.404", "S 0.000 2.422 -3.404", "S 2.096 1.210 3.415", "S 0.000 -2.420 3.415", "S -2.096 1.210 3.415", "S 2.095 3.629 0.002", "S 4.190 0.000 0.002", "S -2.095 -3.629 0.002", "S 2.095 -3.629 0.002", "S -4.190 0.000 0.002", "S -2.095 3.629 0.002"], "at_the_reference": ["Se 0.000 0.000 0.000", "Cd -2.152 -1.243 0.870", "Cd 0.000 2.486 0.870", "Cd 2.153 -1.243 0.869", "Cd 0.000 0.000 -2.640", "S -2.097 -1.211 -3.406", "S 2.098 -1.211 -3.406", "S 0.000 2.422 -3.406", "S -2.095 -1.210 3.413", "S 0.000 2.419 3.412", "S 2.095 -1.209 3.412", "S 2.094 3.629 0.003", "S 4.190 -0.001 0.003", "S -2.096 -3.628 0.003", "S 2.096 -3.628 0.003", "S -4.190 -0.001 0.003", "S -2.094 3.629 0.003", "Cd 0.000 0.000 4.205"]}, "run_times": ["r²SCAN relaxation of the perfect crystal, in the DFT code (4 atoms): 13 s on 8 vCPUs (AMD EPYC).", "r²SCAN relaxation of a fault, with single points of it and of the perfect crystal, in the DFT code (16 atoms): 48 s on 16 vCPUs (AMD EPYC).", "a search of a guest's sites and forms on the learned potential PET-MAD (192 atoms): 61 s on 16 vCPUs (Intel Xeon).", "r²SCAN runs of the wide cell without a guest, in the DFT code, 2 runs (192 atoms): 47 to 212 s each on 16 vCPUs (Intel Xeon).", "r²SCAN relaxation and single point of a guest at one site, in the DFT code, 5 runs (192 atoms): 873 to 1,493 s each on 16 vCPUs (AMD EPYC, Intel Xeon).", "HSE06 single points on r²SCAN's structures, in the DFT code (192 atoms): 115 s on one H100.", "PBEsol search for the perfect crystal's volume, in the DFT code (4 atoms): 5 s on 8 vCPUs (AMD EPYC).", "PBEsol single points on r²SCAN's structures, in the DFT code, 3 runs (192 atoms): 316 to 345 s each on 16 vCPUs (AMD EPYC 9755, Intel Xeon 6975P-C)."]}